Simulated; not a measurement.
{"series": "Solutes and the host's own atoms diffusing along the coincidence interface of Ru(0001) with N-terminated TiN(111)", "what_changes": "the moving element", "about": "These values are gathered from the members' own records, and the series may have further members that aren't given here. A pair of members is compared in the methods that have both. The methods disagree on it if two put it in opposite orders, each by more than any stated margin, and it's otherwise too close to tell if one is within that margin. Signs are counted likewise. A percentage is null where the mean size is within the margin. Agreement between methods doesn't show that they're right.", "quantities": [{"quantity": "activation energy in the easiest direction, in eV", "methods_and_checks": [{"for": ["H", "B", "C", "N", "O", "F", "Mg", "Al", "Si", "P", "S", "Ti", "Ni", "Cu", "Zn", "Zr", "Mo", "Ru's own atoms", "Ag", "Sn", "Ta", "W"], "about": "r²SCAN forms and saddles in the DFT code, from a learned potential's search, with the other methods as single points on those structures, scaled to their own lattices. They're at 0 K, with one defect in a small periodic cell. Each activation energy counts from the lowest state in its own cell, so an interface that binds the mover can have a higher one than the crystal and still carry more. H, B, C, N and O were made to travel only as interstitials. Guests weren't tried inside the liner or cap. This sort missed its lab check, of activation energies along wires' interfaces. Differences between liners or caps were off by 0.39 eV, or 128% of their measured size. Real liners and caps are often amorphous, and ours are crystals."}, {"for": ["Mn", "Co"], "about": "r²SCAN forms and saddles in the DFT code, from a learned potential's search, with the other methods as single points on those structures, scaled to their own lattices. They're at 0 K, with one defect in a small periodic cell. Each activation energy counts from the lowest state in its own cell, so an interface that binds the mover can have a higher one than the crystal and still carry more. H, B, C, N and O were made to travel only as interstitials. Guests weren't tried inside the liner or cap. This sort missed its lab check, of activation energies along wires' interfaces. Differences between liners or caps were off by 0.39 eV, or 128% of their measured size. Real liners and caps are often amorphous, and ours are crystals."}], "members": [{"member": "H", "r²SCAN": 0.67, "PBEsol": 0.7, "RPBE": 0.63}, {"member": "B", "r²SCAN": 1.41, "PBEsol": 1.96, "RPBE": 1.39}, {"member": "C", "r²SCAN": 1.28, "PBEsol": 1.39, "RPBE": 1.24}, {"member": "N", "note": "For N as an interstitial, at the interface: its lowest form also has Ru of the clean cell over 0.7 Å from any site, as when the guest pushes an atom aside or takes its place, or the other material flexes.", "r²SCAN": 1.63, "PBEsol": 1.8, "RPBE": 1.58}, {"member": "O", "note": "For O as an interstitial, at the interface: its lowest form also has N of the clean cell over 0.7 Å from any site, as when the guest pushes an atom aside or takes its place, or the other material flexes. Its routes don't pass that form, so its barriers assume equilibrium between the forms, and leaving it may take more.", "r²SCAN": 2.85, "PBEsol": 2.77, "RPBE": 2.83}, {"member": "F", "note": "For F as an interstitial, at the interface: the host can rebuild around it into a structure that is 1.97 eV lower in r²SCAN, at the relaxations' settings. That was set aside, so its forms here are only metastable, and a route through rebuilt ones might have a lower top. For F as an interstitial, at the interface: its lowest form also has Ru of the clean cell over 0.7 Å from any site, as when the guest pushes an atom aside or takes its place, or the other material flexes. Its routes don't pass that form, so its barriers assume equilibrium between the forms, and leaving it may take more.", "r²SCAN": 2.75, "PBEsol": 3.1, "RPBE": 2.54}, {"member": "Mg", "r²SCAN": 3.5, "PBEsol": 4.11, "RPBE": 3.18}, {"member": "Al", "r²SCAN": 3.14, "PBEsol": 3.71, "RPBE": 2.83}, {"member": "Si", "r²SCAN": 2.98, "PBEsol": 3.51, "RPBE": 2.66}, {"member": "P", "r²SCAN": 2.29, "PBEsol": 2.55, "RPBE": 2.05}, {"member": "S", "r²SCAN": 2.42, "PBEsol": 2.89, "RPBE": 2.27}, {"member": "Ti", "r²SCAN": 3.59, "PBEsol": 4.16, "RPBE": 3.33}, {"member": "Mn", "r²SCAN": 3.16, "PBEsol": 3.78, "RPBE": 2.85}, {"member": "Co", "r²SCAN": 2.97, "RPBE": 2.56}, {"member": "Ni", "r²SCAN": 2.97, "PBEsol": 3.59, "RPBE": 2.81}, {"member": "Cu", "note": "For Cu in place of Ru, with one Ru vacancy, at the interface: the final single point at its highest point along [2-1-10] is magnetic, which lowers it by 0.08 eV in r²SCAN, and it wasn't relaxed in that state.", "r²SCAN": 2.98, "PBEsol": 3.47, "RPBE": 2.84}, {"member": "Zn", "r²SCAN": 3.13, "PBEsol": 3.63, "RPBE": 2.92}, {"member": "Zr", "r²SCAN": 3.56, "PBEsol": 3.9, "RPBE": 3.4}, {"member": "Mo", "r²SCAN": 3.39, "PBEsol": 4.0, "RPBE": 3.09}, {"member": "Ru's own atoms", "r²SCAN": 2.91, "PBEsol": 3.53, "RPBE": 2.66}, {"member": "Ag", "r²SCAN": 3.09, "PBEsol": 3.47, "RPBE": 2.85}, {"member": "Sn", "r²SCAN": 3.03, "PBEsol": 3.46, "RPBE": 2.82}, {"member": "Ta", "r²SCAN": 3.54, "PBEsol": 4.0, "RPBE": 3.27}, {"member": "W", "r²SCAN": 3.48, "PBEsol": 4.01, "RPBE": 3.24}], "agreement": {"margin": 0.05, "RPBE against r²SCAN": {"on_each_member's_sign": {"agree": 24, "disagree": 0}, "on_each_pair's_order": {"agree": 234, "disagree": 4, "too_close_to_tell": 38}, "mean_difference": -0.203, "mean_absolute_difference_as_percent_of_the_mean_size": 7.3, "mean_absolute_difference_in_changes_between_members_as_percent_of_their_mean_size": 15.1}, "PBEsol against r²SCAN": {"on_each_member's_sign": {"agree": 23, "disagree": 0}, "on_each_pair's_order": {"agree": 218, "disagree": 11, "too_close_to_tell": 24}, "mean_difference": 0.423, "mean_absolute_difference_as_percent_of_the_mean_size": 15.5, "mean_absolute_difference_in_changes_between_members_as_percent_of_their_mean_size": 25.9}}}, {"quantity": "segregation energy of the lowest state, in eV (negative where it's bound)", "methods_and_checks": [{"for": ["H", "B", "C", "N", "O", "F", "Mg", "Al", "Si", "P", "S", "Ti", "Ni", "Cu", "Zn", "Zr", "Mo", "Ag", "Sn", "Ta", "W"], "about": "r²SCAN forms and saddles in the DFT code, from a learned potential's search, with the other methods as single points on those structures, scaled to their own lattices. They're at 0 K, with one defect in a small periodic cell. Each activation energy counts from the lowest state in its own cell, so an interface that binds the mover can have a higher one than the crystal and still carry more. H, B, C, N and O were made to travel only as interstitials. Guests weren't tried inside the liner or cap. This sort missed its lab check, of activation energies along wires' interfaces. Differences between liners or caps were off by 0.39 eV, or 128% of their measured size. Real liners and caps are often amorphous, and ours are crystals."}, {"for": ["Mn", "Co"], "about": "r²SCAN forms and saddles in the DFT code, from a learned potential's search, with the other methods as single points on those structures, scaled to their own lattices. They're at 0 K, with one defect in a small periodic cell. Each activation energy counts from the lowest state in its own cell, so an interface that binds the mover can have a higher one than the crystal and still carry more. H, B, C, N and O were made to travel only as interstitials. Guests weren't tried inside the liner or cap. This sort missed its lab check, of activation energies along wires' interfaces. Differences between liners or caps were off by 0.39 eV, or 128% of their measured size. Real liners and caps are often amorphous, and ours are crystals."}], "members": [{"member": "H", "r²SCAN": 0.03, "PBEsol": 0.01, "RPBE": 0.02}, {"member": "B", "r²SCAN": -0.7, "PBEsol": -1.16}, {"member": "C", "r²SCAN": -0.33, "PBEsol": -0.41, "RPBE": -0.28}, {"member": "N", "note": "For N as an interstitial, at the interface: its lowest form also has Ru of the clean cell over 0.7 Å from any site, as when the guest pushes an atom aside or takes its place, or the other material flexes.", "r²SCAN": -0.8, "PBEsol": -0.95, "RPBE": -0.82}, {"member": "O", "note": "For O as an interstitial, at the interface: its lowest form also has N of the clean cell over 0.7 Å from any site, as when the guest pushes an atom aside or takes its place, or the other material flexes. Its routes don't pass that form, so its barriers assume equilibrium between the forms, and leaving it may take more.", "r²SCAN": -2.0, "PBEsol": -1.95, "RPBE": -2.04}, {"member": "F", "note": "For F as an interstitial, at the interface: the host can rebuild around it into a structure that is 1.97 eV lower in r²SCAN, at the relaxations' settings. That was set aside, so its forms here are only metastable, and a route through rebuilt ones might have a lower top. For F as an interstitial, at the interface: its lowest form also has Ru of the clean cell over 0.7 Å from any site, as when the guest pushes an atom aside or takes its place, or the other material flexes. Its routes don't pass that form, so its barriers assume equilibrium between the forms, and leaving it may take more.", "r²SCAN": -2.37, "PBEsol": -2.32, "RPBE": -2.28}, {"member": "Mg", "r²SCAN": -2.14, "PBEsol": -2.18, "RPBE": -1.99}, {"member": "Al", "PBEsol": -1.0, "RPBE": -0.83}, {"member": "Si", "r²SCAN": -0.54, "PBEsol": -0.62, "RPBE": -0.54}, {"member": "P", "r²SCAN": -0.78, "PBEsol": -0.51, "RPBE": -0.83}, {"member": "S", "r²SCAN": -1.88, "PBEsol": -1.71, "RPBE": -1.83}, {"member": "Ti", "r²SCAN": -2.17, "PBEsol": -2.32, "RPBE": -2.07}, {"member": "Mn", "r²SCAN": -1.06, "PBEsol": -0.69}, {"member": "Co", "r²SCAN": -0.58, "RPBE": -0.32}, {"member": "Ni", "r²SCAN": -0.52, "PBEsol": -0.52, "RPBE": -0.47}, {"member": "Cu", "note": "For Cu in place of Ru, with one Ru vacancy, at the interface: the final single point at its highest point along [2-1-10] is magnetic, which lowers it by 0.08 eV in r²SCAN, and it wasn't relaxed in that state."}, {"member": "Zn"}, {"member": "Zr", "r²SCAN": -2.77, "PBEsol": -2.88, "RPBE": -2.61}, {"member": "Mo", "r²SCAN": -1.0, "PBEsol": -1.17, "RPBE": -0.95}, {"member": "Ag"}, {"member": "Sn", "r²SCAN": -0.29, "PBEsol": -0.48, "RPBE": -0.34}, {"member": "Ta", "r²SCAN": -1.79, "PBEsol": -1.98, "RPBE": -1.72}, {"member": "W", "r²SCAN": -0.87, "PBEsol": -1.07}]}, {"quantity": "activation energy in the easiest direction less the perfect crystal's, in eV", "methods_and_checks": [{"for": ["H", "B", "C", "N", "O", "F", "Mg", "Al", "Si", "P", "S", "Ti", "Ni", "Cu", "Zn", "Zr", "Mo", "Ru's own atoms", "Ag", "Sn", "Ta", "W"], "about": "r²SCAN forms and saddles in the DFT code, from a learned potential's search, with the other methods as single points on those structures, scaled to their own lattices. They're at 0 K, with one defect in a small periodic cell. Each activation energy counts from the lowest state in its own cell, so an interface that binds the mover can have a higher one than the crystal and still carry more. H, B, C, N and O were made to travel only as interstitials. Guests weren't tried inside the liner or cap. This sort missed its lab check, of activation energies along wires' interfaces. Differences between liners or caps were off by 0.39 eV, or 128% of their measured size. Real liners and caps are often amorphous, and ours are crystals."}, {"for": ["Mn", "Co"], "about": "r²SCAN forms and saddles in the DFT code, from a learned potential's search, with the other methods as single points on those structures, scaled to their own lattices. They're at 0 K, with one defect in a small periodic cell. Each activation energy counts from the lowest state in its own cell, so an interface that binds the mover can have a higher one than the crystal and still carry more. H, B, C, N and O were made to travel only as interstitials. Guests weren't tried inside the liner or cap. This sort missed its lab check, of activation energies along wires' interfaces. Differences between liners or caps were off by 0.39 eV, or 128% of their measured size. Real liners and caps are often amorphous, and ours are crystals."}], "members": [{"member": "H", "r²SCAN": 0.15, "PBEsol": 0.11, "RPBE": 0.13}, {"member": "B", "r²SCAN": -0.34, "PBEsol": 0.15, "RPBE": -0.28}, {"member": "C", "r²SCAN": -0.17, "PBEsol": -0.19, "RPBE": -0.16}, {"member": "N", "note": "For N as an interstitial, at the interface: its lowest form also has Ru of the clean cell over 0.7 Å from any site, as when the guest pushes an atom aside or takes its place, or the other material flexes.", "r²SCAN": 0.62, "PBEsol": 0.74, "RPBE": 0.71}, {"member": "O", "note": "For O as an interstitial, at the interface: its lowest form also has N of the clean cell over 0.7 Å from any site, as when the guest pushes an atom aside or takes its place, or the other material flexes. Its routes don't pass that form, so its barriers assume equilibrium between the forms, and leaving it may take more.", "r²SCAN": 1.71, "PBEsol": 1.74, "RPBE": 1.84}, {"member": "F", "note": "For F as an interstitial, at the interface: the host can rebuild around it into a structure that is 1.97 eV lower in r²SCAN, at the relaxations' settings. That was set aside, so its forms here are only metastable, and a route through rebuilt ones might have a lower top. For F as an interstitial, at the interface: its lowest form also has Ru of the clean cell over 0.7 Å from any site, as when the guest pushes an atom aside or takes its place, or the other material flexes. Its routes don't pass that form, so its barriers assume equilibrium between the forms, and leaving it may take more.", "PBEsol": 1.17, "RPBE": 0.59}, {"member": "Mg", "r²SCAN": -1.39, "PBEsol": -1.05, "RPBE": -1.36}, {"member": "Al", "r²SCAN": -1.62, "PBEsol": -1.33, "RPBE": -1.6}, {"member": "Si", "r²SCAN": -1.34, "PBEsol": -1.11, "RPBE": -1.35}, {"member": "P", "r²SCAN": -1.33, "PBEsol": -1.41, "RPBE": -1.31}, {"member": "S", "r²SCAN": -0.57, "PBEsol": -0.34, "RPBE": -0.49}, {"member": "Ti", "r²SCAN": -1.47, "PBEsol": -1.17, "RPBE": -1.4}, {"member": "Mn", "r²SCAN": -1.82, "PBEsol": -1.48, "RPBE": -1.78}, {"member": "Co", "r²SCAN": -1.83, "RPBE": -2.02}, {"member": "Ni", "r²SCAN": -1.85, "PBEsol": -1.52, "RPBE": -1.7}, {"member": "Cu", "note": "For Cu in place of Ru, with one Ru vacancy, at the interface: the final single point at its highest point along [2-1-10] is magnetic, which lowers it by 0.08 eV in r²SCAN, and it wasn't relaxed in that state.", "r²SCAN": -1.76, "PBEsol": -1.55, "RPBE": -1.59}, {"member": "Zn", "r²SCAN": -1.58, "PBEsol": -1.36, "RPBE": -1.49}, {"member": "Zr", "r²SCAN": -1.19, "PBEsol": -1.12, "RPBE": -1.03}, {"member": "Mo", "r²SCAN": -1.87, "PBEsol": -1.55, "RPBE": -1.81}, {"member": "Ru's own atoms", "r²SCAN": -2.36, "PBEsol": -2.04, "RPBE": -2.25}, {"member": "Ag", "r²SCAN": -1.7, "PBEsol": -1.64, "RPBE": -1.59}, {"member": "Sn", "r²SCAN": -1.76, "PBEsol": -1.6, "RPBE": -1.63}, {"member": "Ta", "r²SCAN": -1.55, "PBEsol": -1.36, "RPBE": -1.47}, {"member": "W", "r²SCAN": -1.79, "PBEsol": -1.55, "RPBE": -1.66}]}, {"quantity": "activation energy of that mover's dilute flux in the easiest direction less the perfect crystal's, in eV (with the segregation energy counted)", "methods_and_checks": [{"for": ["H", "B", "C", "N", "O", "F", "Mg", "Al", "Si", "P", "S", "Ti", "Ni", "Cu", "Zn", "Zr", "Mo", "Ag", "Sn", "Ta", "W"], "about": "r²SCAN forms and saddles in the DFT code, from a learned potential's search, with the other methods as single points on those structures, scaled to their own lattices. They're at 0 K, with one defect in a small periodic cell. Each activation energy counts from the lowest state in its own cell, so an interface that binds the mover can have a higher one than the crystal and still carry more. H, B, C, N and O were made to travel only as interstitials. Guests weren't tried inside the liner or cap. This sort missed its lab check, of activation energies along wires' interfaces. Differences between liners or caps were off by 0.39 eV, or 128% of their measured size. Real liners and caps are often amorphous, and ours are crystals."}, {"for": ["Mn", "Co"], "about": "r²SCAN forms and saddles in the DFT code, from a learned potential's search, with the other methods as single points on those structures, scaled to their own lattices. They're at 0 K, with one defect in a small periodic cell. Each activation energy counts from the lowest state in its own cell, so an interface that binds the mover can have a higher one than the crystal and still carry more. H, B, C, N and O were made to travel only as interstitials. Guests weren't tried inside the liner or cap. This sort missed its lab check, of activation energies along wires' interfaces. Differences between liners or caps were off by 0.39 eV, or 128% of their measured size. Real liners and caps are often amorphous, and ours are crystals."}], "members": [{"member": "H", "r²SCAN": 0.19, "PBEsol": 0.12, "RPBE": 0.16}, {"member": "B", "r²SCAN": -1.05, "PBEsol": -1.01, "RPBE": -1.0}, {"member": "C", "r²SCAN": -0.5, "PBEsol": -0.6, "RPBE": -0.44}, {"member": "N", "note": "For N as an interstitial, at the interface: its lowest form also has Ru of the clean cell over 0.7 Å from any site, as when the guest pushes an atom aside or takes its place, or the other material flexes.", "r²SCAN": -0.18, "PBEsol": -0.21, "RPBE": -0.12}, {"member": "O", "note": "For O as an interstitial, at the interface: its lowest form also has N of the clean cell over 0.7 Å from any site, as when the guest pushes an atom aside or takes its place, or the other material flexes. Its routes don't pass that form, so its barriers assume equilibrium between the forms, and leaving it may take more.", "r²SCAN": -0.29, "PBEsol": -0.22, "RPBE": -0.19}, {"member": "F", "note": "For F as an interstitial, at the interface: the host can rebuild around it into a structure that is 1.97 eV lower in r²SCAN, at the relaxations' settings. That was set aside, so its forms here are only metastable, and a route through rebuilt ones might have a lower top. For F as an interstitial, at the interface: its lowest form also has Ru of the clean cell over 0.7 Å from any site, as when the guest pushes an atom aside or takes its place, or the other material flexes. Its routes don't pass that form, so its barriers assume equilibrium between the forms, and leaving it may take more.", "r²SCAN": -1.56, "PBEsol": -1.15, "RPBE": -1.69}, {"member": "Mg", "r²SCAN": -3.54, "PBEsol": -3.23, "RPBE": -3.35}, {"member": "Al", "r²SCAN": -2.48, "PBEsol": -2.33, "RPBE": -2.43}, {"member": "Si", "r²SCAN": -1.89, "PBEsol": -1.73, "RPBE": -1.89}, {"member": "P", "r²SCAN": -2.11, "PBEsol": -1.91, "RPBE": -2.13}, {"member": "S", "r²SCAN": -2.45, "PBEsol": -2.05, "RPBE": -2.32}, {"member": "Ti", "r²SCAN": -3.64, "PBEsol": -3.49, "RPBE": -3.47}, {"member": "Mn", "r²SCAN": -2.88, "PBEsol": -2.17, "RPBE": -2.58}, {"member": "Co", "r²SCAN": -2.41, "RPBE": -2.34}, {"member": "Ni", "r²SCAN": -2.37, "PBEsol": -2.05, "RPBE": -2.17}, {"member": "Cu", "note": "For Cu in place of Ru, with one Ru vacancy, at the interface: the final single point at its highest point along [2-1-10] is magnetic, which lowers it by 0.08 eV in r²SCAN, and it wasn't relaxed in that state.", "r²SCAN": -2.55, "PBEsol": -2.28, "RPBE": -2.34}, {"member": "Zn", "r²SCAN": -2.46, "PBEsol": -2.22, "RPBE": -2.33}, {"member": "Zr", "r²SCAN": -3.96, "PBEsol": -4.01, "RPBE": -3.64}, {"member": "Mo", "r²SCAN": -2.87, "PBEsol": -2.72, "RPBE": -2.76}, {"member": "Ag", "r²SCAN": -2.59, "PBEsol": -2.39, "RPBE": -2.41}, {"member": "Sn", "r²SCAN": -2.05, "PBEsol": -2.08, "RPBE": -1.97}, {"member": "Ta", "r²SCAN": -3.35, "PBEsol": -3.34, "RPBE": -3.19}, {"member": "W", "r²SCAN": -2.66, "PBEsol": -2.63, "RPBE": -2.52}], "agreement": {"margin": 0.05, "RPBE against r²SCAN": {"on_each_member's_sign": {"agree": 23, "disagree": 0}, "on_each_pair's_order": {"agree": 239, "disagree": 1, "too_close_to_tell": 13}, "mean_difference": 0.11, "mean_absolute_difference_as_percent_of_the_mean_size": 5.8, "mean_absolute_difference_in_changes_between_members_as_percent_of_their_mean_size": 9.3}, "PBEsol against r²SCAN": {"on_each_member's_sign": {"agree": 22, "disagree": 0}, "on_each_pair's_order": {"agree": 214, "disagree": 6, "too_close_to_tell": 11}, "mean_difference": 0.161, "mean_absolute_difference_as_percent_of_the_mean_size": 8.6, "mean_absolute_difference_in_changes_between_members_as_percent_of_their_mean_size": 16.5}}}]}